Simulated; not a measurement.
{"formula": "La3Rh2Zn", "space_group": "P4/mmm", "property": "Bader charges", "method": {"name": "r²SCAN, with Bader's analysis of the density", "program": "our DFT code", "known_error": "In our tests on over 100 crystals, our DFT code's and VASP's mean charges of an element differed by 0.01 e in the median, and by about 0.3 e at most, in perchlorates, where our DFT code's match a calculation with all the electrons."}, "notes": ["Sites are numbered by element in the order of the structure's list, and are given only where an element's atoms differ by 0.05 e or more.", "A Bader charge is not an oxidation state: in a salt it's usually smaller, and in an alloy it also counts how the atoms share the space.", "Our own script averages the atoms' charges, and gives any maximum of the density on a bond between two like atoms of a non-metal or metalloid to those atoms.", "Electrons between the atoms, as in an electride, count as an atom's unless the density has a maximum there."], "structure": {"cell": {"a": 3.66, "c": 10.8}, "sites": [["La", "1a", 0, 0, 0], ["La", "2g", 0, 0, 0.3176], ["Rh", "2h", 0.5, 0.5, 0.165], ["Zn", "1d", 0.5, 0.5, 0.5]], "relaxed_in": "r²SCAN", "starting_structure": "a guess, made by putting other elements into a known structure and scaling its cell"}, "values": {"mean_charges_e": {"La": 1.29, "Rh": -1.47, "Zn": -0.93}, "charges_of_unlike_sites_e": {"La1": 1.33, "La2": 1.26}, "mean_basin_volumes_Å3": {"La": 22.3, "Rh": 26.1, "Zn": 25.6}}, "ground_state": {"method": "r²SCAN", "program": "our DFT code", "energy_above_hull_meV_per_atom": 102, "magnetic_order": "none"}, "run_times": {"this_property": ["Our DFT code, r²SCAN single point with Bader charges (6 atoms, 588 k-points): 17 s on 4 vCPUs (AMD EPYC)."]}}